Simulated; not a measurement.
{"series": "Ordered monolayers: R = undec-10-enyl; bare monoclinic HfO₂(-111); 2.29 molecules per nm²", "what_changes": "the head", "about": "These values are gathered from the members' own records, and the series may have further members that aren't given here. A pair of members is compared in the methods that have both. The methods disagree on it if two put it in opposite orders, each by more than any stated margin, and it's otherwise too close to tell if one is within that margin. Signs are counted likewise. A percentage is null where the mean size is within the margin. Agreement between methods doesn't show that they're right.", "quantities": [{"quantity": "the energy of the equation, per molecule, in eV", "methods_and_checks": ["Plane-wave PAW DFT in VASP 6.6.1, at 0 K with no vibrations. rev-vdW-DF2 relaxed the structures, and r²SCAN+rVV10, optB88-vdW and BEEF-vdW are single points on those. These calculations missed our marks against measured monolayers, as their changes of work function are off by 69 to 87%, mostly too negative, and their energies are unchecked. A second, harder search of 55 random layers found a packing over 0.1 eV lower for 3 of them, by up to 0.3 eV (16%). It moved their changes of work function, which depend strongly on the packing, by about 0.14 eV (12%) on average, and by up to 1.6 eV."], "members": [{"member": "R–COOH → RCOO* + H*", "rev-vdW-DF2": -3.26, "r²SCAN+rVV10": -3.6, "optB88-vdW": -3.72, "BEEF-vdW": -2.73}, {"member": "R–PO(OH)₂ → RPO₃H* + H*", "note": "Protons moved as it relaxed. In each cell the molecules have given 2 to the face, where by the equation they give 1. The values are of the relaxed structure.", "rev-vdW-DF2": -4.31, "r²SCAN+rVV10": -4.78, "optB88-vdW": -4.73, "BEEF-vdW": -3.58}, {"member": "R–SH → RS* + H*", "rev-vdW-DF2": -2.38, "r²SCAN+rVV10": -2.66, "optB88-vdW": -2.76, "BEEF-vdW": -1.72}], "agreement": {"margin": 0.1, "all methods": {"on_each_member's_sign": {"agree": 3, "disagree": 0}, "on_each_pair's_order": {"agree": 3, "disagree": 0}}, "r²SCAN+rVV10 against rev-vdW-DF2": {"on_each_member's_sign": {"agree": 3, "disagree": 0}, "on_each_pair's_order": {"agree": 3, "disagree": 0}, "mean_difference": -0.363, "mean_absolute_difference_as_percent_of_the_mean_size": 11.0, "mean_absolute_difference_in_changes_between_members_as_percent_of_their_mean_size": 9.8}, "optB88-vdW against rev-vdW-DF2": {"on_each_member's_sign": {"agree": 3, "disagree": 0}, "on_each_pair's_order": {"agree": 3, "disagree": 0}, "mean_difference": -0.42, "mean_absolute_difference_as_percent_of_the_mean_size": 12.7, "mean_absolute_difference_in_changes_between_members_as_percent_of_their_mean_size": 4.1}, "BEEF-vdW against rev-vdW-DF2": {"on_each_member's_sign": {"agree": 3, "disagree": 0}, "on_each_pair's_order": {"agree": 3, "disagree": 0}, "mean_difference": 0.64, "mean_absolute_difference_as_percent_of_the_mean_size": 19.3, "mean_absolute_difference_in_changes_between_members_as_percent_of_their_mean_size": 10.4}}}, {"quantity": "the change of work function, in eV", "methods_and_checks": ["Plane-wave PAW DFT in VASP 6.6.1, at 0 K with no vibrations. rev-vdW-DF2 relaxed the structures, and r²SCAN+rVV10, optB88-vdW and BEEF-vdW are single points on those. These calculations missed our marks against measured monolayers, as their changes of work function are off by 69 to 87%, mostly too negative, and their energies are unchecked. A second, harder search of 55 random layers found a packing over 0.1 eV lower for 3 of them, by up to 0.3 eV (16%). It moved their changes of work function, which depend strongly on the packing, by about 0.14 eV (12%) on average, and by up to 1.6 eV."], "members": [{"member": "R–COOH → RCOO* + H*", "rev-vdW-DF2": -1.35, "r²SCAN+rVV10": -1.35, "optB88-vdW": -1.35, "BEEF-vdW": -1.27}, {"member": "R–PO(OH)₂ → RPO₃H* + H*", "note": "Protons moved as it relaxed. In each cell the molecules have given 2 to the face, where by the equation they give 1. The values are of the relaxed structure.", "rev-vdW-DF2": -1.13, "r²SCAN+rVV10": -1.08, "optB88-vdW": -1.12, "BEEF-vdW": -1.02}, {"member": "R–SH → RS* + H*", "rev-vdW-DF2": -0.75, "r²SCAN+rVV10": -0.71, "optB88-vdW": -0.74, "BEEF-vdW": -0.67}], "agreement": {"margin": 0.3, "all methods": {"on_each_member's_sign": {"agree": 3, "disagree": 0}, "on_each_pair's_order": {"agree": 2, "disagree": 0, "too_close_to_tell": 1}}, "r²SCAN+rVV10 against rev-vdW-DF2": {"on_each_member's_sign": {"agree": 3, "disagree": 0}, "on_each_pair's_order": {"agree": 2, "disagree": 0, "too_close_to_tell": 1}, "mean_difference": 0.03, "mean_absolute_difference_as_percent_of_the_mean_size": 2.8, "mean_absolute_difference_in_changes_between_members_as_percent_of_their_mean_size": 8.3}, "optB88-vdW against rev-vdW-DF2": {"on_each_member's_sign": {"agree": 3, "disagree": 0}, "on_each_pair's_order": {"agree": 2, "disagree": 0, "too_close_to_tell": 1}, "mean_difference": 0.00667, "mean_absolute_difference_as_percent_of_the_mean_size": 0.6, "mean_absolute_difference_in_changes_between_members_as_percent_of_their_mean_size": 1.7}, "BEEF-vdW against rev-vdW-DF2": {"on_each_member's_sign": {"agree": 3, "disagree": 0}, "on_each_pair's_order": {"agree": 2, "disagree": 0, "too_close_to_tell": 1}, "mean_difference": 0.09, "mean_absolute_difference_as_percent_of_the_mean_size": 8.4, "mean_absolute_difference_in_changes_between_members_as_percent_of_their_mean_size": 5.0}}}]}